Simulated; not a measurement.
{"capacitor": "A film of polar (Pca2₁) Hf₀.₅Zr₀.₅O₂ (111), 6 cation planes thick, at the polar bulk's lattice, between Pt(111) electrodes, polarised upwards, with one O vacancy just under cation plane 2 (by its place in the cubic fluorite), on a site that is fourfold in the bulk", "model": "It's a periodic stack at 0 K, which starts as one domain with abrupt, coherent interfaces, though the search may move their outermost anions. One slab of the electrode joins the film's top to the next image's bottom, which shorts the capacitor. The cell's area is 45.3 Å², each plane has 4 of the film's cations, and the electrodes are strained onto it. The alloy is one ordered arrangement, with the same composition in every layer, so its gap can differ from a random alloy's. Unless a change is named, the film starts stoichiometric, with each face ending in a whole plane of O, one for each outermost cation. Its polar axis is at about 55° to its normal. Polarisation is counted from the cubic fluorite's, with every O kept between its two planes of cations.", "method": "Plane-wave PAW DFT in VASP 6.6.1 at 520 eV, with 4 irreducible k-points, Gaussian smearing of 0.15 eV and no spin. For each face the learned potential PET-MAD proposed structures, from a basin-hopping search of the registry and the outermost atoms' places, at one orientation of the electrode. Where it found several low ones, they were ranked by three DFT steps each, in a film of 4 cation planes whose middle was held as in the bulk. The whole stack's atoms and its third cell vector were then relaxed in r²SCAN+rVV10, with PET-MAD proposing the steps. Every other method is a single point on that structure. In that relaxed stack PET-MAD tried 2 anions to take. After three DFT steps its best starts had 0.00 eV, 0.27 eV and 1.18 eV (from the unrelaxed site) over the one that was relaxed in r²SCAN+rVV10, as a neutral cell. The defect repeats every 45 Å² (2.2×10¹⁴ cm⁻²), with its nearest image 7.1 Å away. A defect can trade electrons with the electrodes, and a charged one is then a sheet of charge, which can cost more than a dilute one would. The O goes to O₂ at 0 K, with no zero-point energy or correction of the molecule's binding. Where atoms took each other's sites, the defect is given where it ended. The emptied site is carried with the cation planes beside it. The bands' shifts are those of the electrostatic potential at the cations. A barrier is the distance from the Fermi level to the film's band edge, extrapolated to its outermost cations along the straight line of the electrostatic potential at its middle's atoms, whose slope is the field. In a polar (001) fluorite that line is fitted with a tail from each face, which falls to 31% a plane, so its field is the one that the middle would have without the faces' distortions. r²SCAN+rVV10's edges are those of a crystal that repeats the film's middle, on a Γ-centred mesh and without spin–orbit coupling. A layer's offset is null where it lacks a fifth or more of the bulk's anions.", "known_errors": "These energies have no measured values to be checked against. Faces of nearly the same energy can have very different barriers, and the search can miss a lower one. Between HfO₂, Hf₀.₅Zr₀.₅O₂ and ZrO₂ on one electrode, beyond the usual shift between those films, 30% of the barriers differed by over 0.25 eV (14% of their mean), and the worst by 2.5 eV, which can reverse the change on switching. So such a difference may come from the face that was found, and not from the film or electrode.", "numerical_checks": "The relaxation took 7 DFT points, and left a largest force of 0.022 eV/Å. A single point with spin ended with no moment over 0.05 µB.", "doubts": ["Some of these results are doubtful; see the notes after them."], "the_film's_bulk": {"lattice": "stress-free", "atoms_in_its_cell": 12, "that_cell's_r²SCAN+rVV10_edges_A": [5.245, 5.035, 5.057], "angles_deg": [90.0, 90.0, 90.0], "gaps_eV": {"r²SCAN+rVV10": 4.59, "PBEsol": 4.03, "LDA": 3.97, "RPBE": 4.14, "TASK": 5.33, "HSE06": 5.75}, "the_polar_phase's_r²SCAN+rVV10_polarisation_across_the_film_uC_per_cm2": 31.9, "its_PBEsol_optical_permittivity": 5.31}, "the_electrodes": {"crystal": "fcc Pt", "face": "Pt(111)", "r²SCAN+rVV10_bulk_a_b_c_A": [3.935, 3.935, 3.935], "principal_strains_to_fit_the_film_percent": [-0.5, -3.1], "atomic_planes": 5, "atoms_in_its_first_plane": {"Pt": 7}}, "energy_to_make_it_eV": {"r²SCAN+rVV10": 3.92, "PBEsol": 3.52, "LDA": 3.86, "RPBE": 3.27, "the_methods_agree_in_sign": "yes", "PBEsol_on_a_finer_k-mesh": 3.52}, "without_the_defect": {"outcome": "It stays polar, with 100% of the bulk's polarisation across its middle.", "r²SCAN+rVV10_barriers_at_the_bottom_and_top_eV": {"for_electrons": [2.4, 2.41], "for_holes": [2.19, 2.18]}, "r²SCAN+rVV10_upward_field_MV_per_cm": 0.1}, "r²SCAN+rVV10_surroundings": {"the_emptied_site": {"height_above_the_bottom_cation_plane_A": 2.35, "its_nearest_atoms_before_A": "Hf 2.10; Hf 2.15; Zr 2.22; Zr 2.24; O 2.52; O 2.52; O 2.52; O 2.64", "and_after_A": "O 1.83; O 2.05; Hf 2.21; O 2.25; Zr 2.26; O 2.28; O 2.28; Zr 2.35"}, "electrons_that_the_electrode's_own_atoms_gain_at_the_bottom_and_top_by_Bader": [1.09, -0.1], "cation_planes_from_the_bottom": {"height_A": [0.0, 2.96, 5.9, 8.87, 11.83, 14.76], "cations'_offset_above_their_layer's_anions_A": [-0.26, 0.02, 0.1, 0.14, 0.15, 0.21], "that_offset_in_the_bulk_A": [0.17, 0.17, 0.17, 0.17, 0.17, 0.17], "states_at_the_Fermi_level_per_eV_and_cation": [0.04, 0.0021, 9.3e-05, 0.00012, 0.0024, 0.037], "cations'_mean_Bader_charge_e": [2.58, 2.66, 2.68, 2.67, 2.67, 2.58], "that_offset_without_the_defect_A": [0.13, 0.17, 0.17, 0.17, 0.17, 0.23], "the_defect's_shift_of_the_bands_against_the_Fermi_level_eV": [-0.28, -0.17, -0.14, 0.06, 0.04, -0.02]}}, "r²SCAN+rVV10_structure": {"formula": "O47Hf12Zr12Pt35", "cell_A": [[-3.486, 6.227, 0.0], [-7.27, 0.0, 0.0], [-2.186, -3.067, 29.956]], "only_these_atoms_are_printed": "those within 4.5 Å of the defect", "the_emptied_site_x_y_z_A": [-2.01, 2.75, 2.35], "atoms_x_y_z_A": "O -3.59 3.73 -0.83; O -8.02 4.44 -0.81; O -1.60 0.62 -0.27; Hf -1.78 2.71 -0.19; Zr -6.99 6.00 0.04; Zr -5.35 2.58 0.07; Hf -3.49 5.60 0.08; O -5.57 0.51 0.31; O -5.50 4.59 0.64; O -3.48 1.86 0.86; O -7.37 2.37 0.92; O -9.50 4.17 1.23; O -3.83 5.95 2.15; O -7.09 5.88 2.22; O -5.36 2.82 2.38; Hf -5.42 4.80 2.85; Zr -7.24 1.72 2.92; Hf -3.79 1.64 3.03; Zr -9.09 4.90 3.04; O -5.58 0.65 3.43; O -7.55 3.67 3.52; O -1.86 1.15 3.63; O -3.46 3.81 3.71; O -3.98 1.68 5.06; O -7.07 1.78 5.19; O -8.80 5.11 5.23; Hf -7.30 3.77 5.81; Zr -3.69 3.77 5.86; Zr -1.87 0.77 5.88; O -1.94 2.78 6.01"}, "notes_on_the_results": {"doubts": ["In this stack, the bottom electrode's planes 1 and 2, counted from the film, slid over the next by up to 0.6 Å, out of its crystal's stacking.", "In this stack, the top electrode's planes 1 and 2, counted from the film, slid over the next by up to 0.7 Å, out of its crystal's stacking.", "In the capacitor that it's compared with, the bottom electrode's planes 1 and 2, counted from the film, slid over the next by up to 0.7 Å, out of its crystal's stacking.", "In the capacitor that it's compared with, the top electrode's planes 1 and 2, counted from the film, slid over the next by up to 0.7 Å, out of its crystal's stacking.", "The polar offset reversed at cation plane 1, so the energy includes that change in the film itself.", "At one face or both, the electrode's atoms moved by a median of up to 0.4 Å against the film, so the energy includes its sliding or rearranging."]}, "run_times": ["r²SCAN+rVV10 relaxation of the film's bulk crystal in VASP (12 atoms): 830 s on 32 vCPUs (AMD EPYC).", "r²SCAN+rVV10, PBEsol, LDA, RPBE, TASK band edges of the film's bulk crystal in VASP (12 atoms): 117 s on 32 vCPUs (AMD EPYC).", "HSE06 band edges of the film's bulk crystal in VASP (12 atoms): 3,415 s on 32 vCPUs (AMD EPYC).", "r²SCAN+rVV10 Berry phases and PBEsol optical permittivity of the film's bulk crystal in VASP (12 atoms): 938 s on 32 vCPUs (AMD EPYC).", "r²SCAN+rVV10 relaxation of an electrode's bulk crystal in VASP (4 atoms): 309 s on 16 vCPUs (AMD EPYC).", "r²SCAN+rVV10 relaxation and single points of a molecule in VASP (2 atoms): 313 s on 16 vCPUs (AMD EPYC).", "search for an interface's structure with the learned potential PET-MAD, 2 runs (71 atoms): 346 to 408 s each on 32 vCPUs (AMD EPYC, Intel Xeon).", "first relaxation of a capacitor with the learned potential PET-MAD, 4 runs (83 to 107 atoms): 16 to 18 s each on 8 vCPUs (AMD EPYC).", "r²SCAN+rVV10 relaxation of a capacitor in VASP, with steps from PET-MAD, 9 runs (83 to 107 atoms): 1,013 to 4,377 s each on 32 vCPUs (AMD EPYC, Intel Xeon).", "search for a defect's site with the learned potential PET-MAD (107 atoms): 140 s on 32 vCPUs (Intel Xeon).", "r²SCAN+rVV10 single point of a capacitor in VASP, with Bader charges by critic2, 2 runs (106 to 107 atoms): 837 to 990 s each on 32 vCPUs (AMD EPYC).", "PBEsol, LDA, RPBE single points of a capacitor in VASP, 2 runs (106 to 107 atoms): 1,019 to 1,374 s each on 32 vCPUs (AMD EPYC, Intel Xeon).", "PBEsol single point of a capacitor in VASP, 2 runs (106 to 107 atoms): 1,049 to 1,080 s each on 32 vCPUs (AMD EPYC, Intel Xeon).", "r²SCAN+rVV10 single point of a capacitor with spin in VASP, 2 runs (106 to 107 atoms): 2,291 to 2,724 s each on 32 vCPUs (AMD EPYC).", "TASK single point of a capacitor in VASP (107 atoms): 1,055 s on 32 vCPUs (AMD EPYC).", "r²SCAN+rVV10 band edges and Berry phase of a crystal that repeats the film's middle in VASP (12 atoms): 81 s on 32 vCPUs (AMD EPYC)."]}